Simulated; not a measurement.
{"step": "cyclo[CCHCHCHCH]* → cyclo[CCCHCHCH]* + H*", "face": "Al₃Ta(110)", "method": "r²SCAN+rVV10 single points in two plane-wave PAW programs, our DFT code and VASP 6.6.1 (at 600 eV, mostly on its GW or hard potentials, with real-space projectors and from a rough start in RPBE), on a saddle and the minima on its two sides, as rev-vdW-DF2 made them from a learned potential's path. They share the slab of 84 atoms, the k-mesh and the smearing. Both values are without spin, so that they can be compared. rev-vdW-DF2 found no moment at the saddle, though r²SCAN may have a lower, magnetic state. The minima needn't be the lowest states of the reactants and products, and a star marks what is adsorbed. This tests the programs, and says nothing of the functional's own error.", "bonded": {"before": "C to 2 Al; C to 1 Al", "top": "C to 2 Al; C to 1 Al and 1 Ta; H to 1 Al and 1 Ta", "after": "C to 2 Al; C to 1 Al and 1 Ta; H to 2 Al and 1 Ta"}, "top_above_the_minimum_before_it_eV": {"our DFT code": 1.238, "VASP": 1.23, "difference": "0.008 eV, 0.6% of their mean size"}, "top_above_the_minimum_after_it_eV": {"our DFT code": 0.274, "VASP": 0.275, "difference": "0.001 eV, 0.4% of their mean size"}, "run_times": ["r²SCAN+rVV10 single point on a slab in our DFT code, with a search for lower electronic states, 3 runs (93 atoms): 126 to 610 s each on 16 vCPUs (AMD EPYC, Intel Xeon)."]}